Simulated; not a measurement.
{"formula": "Y2CuSn", "space_group": "Amm2", "property": "plasma frequency and Fermi velocity", "method": {"name": "r²SCAN", "program": "The DFT code and BoltzTraP2 26.3.1", "known_error": "In our tests on 28 metals, its plasma frequencies missed the measured ones by 13% in the median and were mostly too high, most of all in the magnets Fe and FeSn, at 1.7 and 2.6 times the measured."}, "notes": ["BoltzTraP2 interpolated the bands from 808 irreducible k-points. The sums over the Fermi surface are at 300 K, without spin–orbit coupling. The plasma frequency is Drude's, unscreened. All electrons are taken to have one mean free path λ, which isn't calculated. Correlations that make electrons heavier are left out."], "values": {"plasma_frequency_eV": 2.47, "rms_fermi_velocity_1e5_m_per_s": 3.49, "resistivity_times_mean_free_path_1e-16_ohm_m2": 29.6, "lowest_plasma_frequency_eV": 1.84, "highest_plasma_frequency_eV": 3.29, "resistivity_times_mean_free_path_along_best_axis_1e-16_ohm_m2": 16.9, "resistivity_times_mean_free_path_along_worst_axis_1e-16_ohm_m2": 48.7}, "structure": {"cell": {"a": 4.273, "b": 4.227, "c": 11.114}, "sites": [["Y", "2a", 0, 0, 0], ["Y", "2b", 0.5, 0, 0.2827], ["Cu", "2a", 0, 0, 0.7242], ["Sn", "2b", 0.5, 0, 0.5701]], "relaxed_in": "r²SCAN", "starting_structure": "a guess, made by putting other elements into a known structure and scaling its cell"}, "ground_state": {"method": "r²SCAN", "program": "dft", "energy_above_hull_meV_per_atom": 104, "magnetic_order": "none"}, "notes_on_the_results": {"notes": ["The plasma frequency is 3.29 eV along b, 2.01 along a and 1.84 along c, with a root mean square of 2.47. On their own k-mesh, these sums have 0.48 states per eV and atom at the Fermi level.", "The resistivity times λ is 16.9 × 10⁻¹⁶ Ω m² along b, 46.3 along a and 48.7 along c, with a harmonic mean of 29.6."]}, "run_times": {"this_property": ["r²SCAN single point with band energies, 4 runs (4 atoms, 480 k-points): from 18 s (bands at 150 k-points) to 30 s (bands at 320 k-points) on 4 vCPUs (AMD EPYC), summing to 98 s.", "r²SCAN single point with band energies (4 atoms, 480 k-points, bands at 808 k-points): 12 s on 16 vCPUs (AMD EPYC).", "BoltzTraP2, band interpolation and Boltzmann transport, 3 runs (4 atoms, 5 bands): from 4 s (150 irreducible k-points) to 9 s (808 irreducible k-points) on 4 vCPUs (AMD EPYC), summing to 17 s.", "Together these used 11 vCPU-minutes."]}}